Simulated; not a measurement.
{"formula": "BaTiGe2O7", "space_group": "C2", "property": "band gap", "method": {"name": "HSE06, without phonons or spin–orbit coupling, but for the values that name the coupling", "program": "dft"}, "notes": ["Coordinates of k are in the reciprocal axes of the conventional cell."], "structure": {"cell": {"a": 7.192, "b": 8.562, "c": 4.822, "beta": 97.46}, "sites": [["Ba", "2a", 0, 0, 0], ["Ti", "2a", 0, 0.5739, 0], ["Ge", "4c", 0.2195, 0.2576, 0.4371], ["O", "2b", 0, 0.1707, 0.5], ["O", "4c", 0.1369, 0.7589, 0.2498], ["O", "4c", 0.1584, 0.4238, 0.228], ["O", "4c", 0.189, 0.614, 0.7707]], "relaxed_in": "r²SCAN", "starting_structure": "a guess, made by putting other elements into a known structure and scaling its cell"}, "values": {"band_gap_eV": 4.55, "gap_type": "indirect", "valence_top_at": "zone-boundary point k = (0, 1, 0.5)", "conduction_bottom_at": "zone-boundary point k = (0, 1, 0)", "least_direct_gap_eV": 4.65, "least_direct_gap_at": "Γ", "band_gap_with_spin_orbit_eV": 4.54}, "ground_state": {"method": "r²SCAN", "program": "dft", "energy_above_hull_meV_per_atom": 111, "band_gap_eV": 3.25, "magnetic_order": "none"}, "notes_on_the_results": {"notes": ["The gap with spin–orbit coupling is HSE06's, less the 0.01 eV that the coupling takes from the gap in r²SCAN on this structure."], "on_the_method": {"known_error": "In our tests on 35 oxides of early transition metals to which it gave over 4 eV, HSE06's gap was always wider than the measured one, mostly an edge of absorption, by 1.0 eV on average."}}, "run_times": {"this_property": ["HSE06 single point with band energies (11 atoms, 36 k-points, bands at 7 k-points): 23 s on 16 vCPUs (AMD EPYC).", "r²SCAN+SOC single point with band energies (11 atoms, 64 k-points, with a search for the band edges over many further k-points): 42 s on 16 vCPUs (AMD EPYC).", "Together these used 17 vCPU-minutes.", "Of these, the runs added for a study of the band edges with spin–orbit coupling (methods run: r²SCAN+SOC) used 11 vCPU-minutes.", "A calculation may also rest on runs that weren't added for it."]}}